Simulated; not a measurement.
{"material": "Pn-3m SiC₂N₄(100) on Fm-3m PbS(100)", "family": "junctions of semiconductors and insulators", "design": {"substrate": "PbS", "film": "SiC2N4", "fit": 1}, "method": "One abrupt interface between two stoichiometric slabs in vacuum, at 0 K, with the film strained to the substrate. Indices are on the axes of each space group's standard setting. Each crystal was relaxed beforehand in r²SCAN+rVV10 in VASP. The learned potential PET-MAD ranked its faces and endings, and with D3 chose the arrangement, and but for magnetic metals and some other magnets set the film's thinning and inner displacements and each slab's far face, which DFT holds as they are. r²SCAN+rVV10 in our DFT code (PAW, 480 eV, dipole correction) relaxed up to 6 Å on each side of the interface, and the same atoms of each slab alone, for up to three pairs of endings. The values are those of the pair with the highest work of separation less the cost of its two cuts, which is the potential's less what the bare slabs gain in DFT. That pair's bare film is then compared, by its shape, with a table, made once beforehand, of the substrates that this library's calculations relaxed for the same cut of its face. Here the most like of them lies clearly above the lowest in a cell that tiles this one, of those with no more paired anions. So the film is also started from that lowest slab, strained to fit, and relaxed and run in the same way as the search's. It ends 0.43 J/m² lower, so the work of separation, the film's bare levels and the dipole are that film's. The field that carries the film's band edges to the interface in the joined cell is still fitted with the search's own film. Band edges are those of the unstrained bulk crystals in HSE06, plus any spin–orbit shift, lined up by the atoms' potentials in each slab's middle, and followed to the interface along any field there. The spin–orbit shifts of PbS are HSE06's own, on that build. They're how far the whole zone's edges move, against the mean potential, when the coupling is turned on.", "check_against_measurements": {"summary": "The valence offsets were compared with published measurements on 103 pairs, whatever face was measured, and the conduction offsets on 40, many of them derived from measured gaps. They were 0.91 and 0.93 eV off (root mean square). Half of the valence offsets were within 0.38 eV, but 19 missed by over 1 eV, and the worst by 3.9 eV. Sorted afterwards, those with a face that is said to be made neutral by a partly filled plane, or with a warning of a field, did no better than predicting no change, and those with a gap of over 6 eV were about 1.2 eV off. The work and the dipole are unchecked. About a fifth of the library was added after this comparison: most of its magnets, ordered alloys and semimetals, every crystal of over 24 atoms, and those with Pr, Nd or a noble gas.", "properties": {"valence offset": {"bar": "missed, with a mean error in a change of 0.92 eV, against a bar of 0.35 and 1.76 for predicting no change", "least_change_taken_as_resolved": "0.95 eV"}, "conduction offset": {"bar": "missed, with a mean error in a change of 0.70 eV, against a bar of 0.35 and 1.42 for predicting no change", "least_change_taken_as_resolved": "0.95 eV"}}}, "known_limit": "Our DFT code often warns that a k-mesh, which is shifted off Γ, lacks the crystal's symmetry. For 107 bulk crystals with that warning, the HSE06 gaps were within 0.1 eV of VASP's. Its effect on the slabs is untested.", "warnings": ["Nothing tests how far the two crystals would react in time, or whether this interface could be grown. Other faces, endings or oxygen contents can give very different values."], "caution": "Some of these results are doubtful; see the notes after them.", "substrate": {"formula": "PbS", "space_group": "Fm-3m", "lattice_lengths_A": [5.944, 5.944, 5.944], "face": "(100)", "cells_in_the_ending": 1, "outer_planes_before_relaxing": "PbS, PbS at 3.0 Å", "on_the_relaxed_bare_face": "each element's outermost atom lies at a depth of 0.0 Å for Pb and 0.0 Å for S", "hse06_gap_eV": 0.3, "r2scan_rvv10_gap_without_spin_orbit_coupling_eV": 0.59, "spin_orbit_coupling_included": true, "bare_ionisation_energy_eV": 4.41, "bare_electron_affinity_eV": 4.1}, "film": {"formula": "SiC2N4", "space_group": "Pn-3m", "lattice_lengths_A": [6.639, 6.639, 6.639], "face": "(100)", "cells_in_the_ending": 1, "outer_planes_before_relaxing": "N, C at 0.7 Å, N at 1.4 Å, Si at 2.4 Å (the cut goes through a plane of N₂, and leaves it partly filled, with N)", "on_the_relaxed_bare_face": "each element's outermost atom lies at a depth of 0.0 Å for N, 0.0 Å for C and 0.9 Å for Si", "note": "The lattice lengths are the unstrained crystal's, and the bare levels the strained film's.", "hse06_gap_eV": 5.56, "r2scan_rvv10_gap_without_spin_orbit_coupling_eV": 4.79, "spin_orbit_coupling_included": false, "bare_ionisation_energy_eV": 7.53, "bare_electron_affinity_eV": 1.97}, "fit": "2 cells of SiC₂N₄(100) on 5 of PbS(100), with [01-1] along [01-3], in 88.3 Å² and 164 atoms; the film is strained by +0.1% and +0.1% in the plane and −0.7% along its normal", "values": {"valence_offset_eV": null, "conduction_offset_eV": null, "work_of_separation_J_per_m2": null, "shortest_distance_across_A": null, "interface_dipole_eV": null, "alignment": null}, "standard_errors": {}, "definitions": {"valence_offset_eV": "The film's valence edge less the substrate's.", "conduction_offset_eV": "The film's conduction edge less the substrate's.", "work_of_separation_J_per_m2": "The energy to part the interface into two relaxed slabs, with the film still strained.", "shortest_distance_across_A": "The shortest distance between an atom of the substrate and one of the film.", "interface_dipole_eV": "How far joining raises the film's levels against the substrate's, from where a common vacuum level puts them."}, "search": ["PbS ends, before relaxing and in one cell of its face, in PbS, PbS at 3.0 Å", "SiC₂N₄ ends, before relaxing and in one cell of its face, in N, C at 0.7 Å, N at 1.4 Å, Si at 2.4 Å (the cut goes through a plane of N₂, and leaves it partly filled, with N)"], "other_endings": [], "bonding": null, "structure": {"cell_A": [[4.203, 8.407, 0.0], [-8.407, 4.203, 0.0], [0.0, 0.0, 56.0]], "symbols": "Pb S Pb S Pb S Pb S Pb S Pb S Pb S Pb S Pb S Pb S Pb S Pb S Pb S Pb S Pb S Pb S Pb S Pb S Pb S Pb S Pb S Pb S Pb S Pb S Pb S Pb S Pb S Pb S Pb S Pb S Pb S Pb S Pb S Pb S Pb S Pb S Pb S Pb S Pb S Pb S N C N Si N N C C N N Si N N C C N N Si N N C C N N Si N N C C N N Si N N C C N N Si N C N N C N Si N N C C N N Si N N C C N N Si N N C C N N Si N N C C N N Si N N C C N N Si N C N", "substrate_atoms": 80, "positions_from_the_learned_potential_A": [[-2.1, 6.31, 7.45], [-4.2, 4.21, 7.5], [-4.2, 4.2, 10.27], [-2.1, 6.3, 10.23], [-2.1, 6.3, 13.38], [-4.2, 4.2, 13.38], [-4.2, 4.2, 16.35], [-2.1, 6.3, 16.35], [-2.1, 6.3, 19.33], [-4.2, 4.2, 19.33], [-4.2, 4.2, 22.3], [-2.1, 6.3, 22.3], [-2.05, 6.3, 25.15], [-4.19, 4.24, 25.24], [-4.29, 4.29, 28.26], [-2.34, 6.14, 29.57], [-2.1, 10.51, 7.45], [-4.2, 8.41, 7.5], [-4.2, 8.4, 10.27], [-2.1, 10.51, 10.23], [-2.1, 10.51, 13.38], [-4.2, 8.41, 13.38], [-4.2, 8.41, 16.35], [-2.1, 10.51, 16.35], [-2.1, 10.51, 19.33], [-4.2, 8.41, 19.33], [-4.2, 8.41, 22.3], [-2.1, 10.51, 22.3], [-2.04, 10.47, 25.41], [-4.17, 8.39, 25.42], [-4.33, 8.48, 28.27], [-2.04, 10.53, 28.21], [-6.3, 6.31, 7.45], [-8.4, 4.21, 7.5], [-4.2, 12.61, 10.27], [-6.3, 6.3, 10.23], [-6.3, 6.3, 13.38], [0.0, 0.0, 13.38], [0.0, 0.0, 16.35], [-6.3, 6.3, 16.35], [-6.3, 6.3, 19.33], [0.0, 0.0, 19.33], [0.0, 0.0, 22.3], [-6.3, 6.3, 22.3], [-6.33, 6.33, 25.35], [-8.4, 4.2, 25.44], [-0.05, 0.03, 28.19], [-6.37, 6.38, 28.13], [2.11, 6.31, 7.45], [0.01, 4.21, 7.5], [0.0, 4.2, 10.27], [2.11, 6.3, 10.23], [2.1, 6.3, 13.38], [0.0, 4.2, 13.38], [0.0, 4.2, 16.35], [2.1, 6.3, 16.35], [2.1, 6.3, 19.33], [0.0, 4.2, 19.33], [0.0, 4.2, 22.3], [2.1, 6.3, 22.3], [2.04, 6.31, 25.39], [-0.03, 4.22, 25.21], [0.02, 4.19, 28.42], [2.17, 6.26, 28.16], [-2.1, 2.1, 7.45], [0.01, 8.41, 7.5], [0.0, 8.4, 10.27], [-2.1, 2.1, 10.23], [-2.1, 2.1, 13.38], [0.0, 8.41, 13.38], [0.0, 8.41, 16.35], [-2.1, 2.1, 16.35], [-2.1, 2.1, 19.33], [0.0, 8.41, 19.33], [0.0, 8.41, 22.3], [-2.1, 2.1, 22.3], [-2.15, 2.09, 25.37], [-0.02, 8.37, 25.24], [0.03, 8.76, 28.95], [-2.14, 2.08, 28.16], [-3.28, 11.78, 48.55], [-7.95, 4.37, 48.13], [-0.13, 1.24, 47.67], [0.63, 2.36, 46.79], [-0.08, 3.64, 46.08], [-6.15, 6.53, 46.5], [-1.03, 4.31, 45.71], [-5.15, 6.58, 45.83], [-1.89, 5.0, 45.28], [-4.14, 6.64, 45.18], [-2.99, 5.79, 44.26], [-0.03, 0.63, 43.39], [2.47, 6.74, 43.38], [0.18, 1.6, 42.7], [2.27, 5.77, 42.69], [0.39, 2.56, 41.99], [2.09, 4.82, 41.97], [1.24, 3.68, 41.02], [0.1, 4.53, 40.08], [-6.03, 7.04, 40.08], [-0.86, 4.73, 39.38], [-5.07, 6.84, 39.37], [-1.84, 4.92, 38.67], [-4.11, 6.64, 38.66], [-2.98, 5.78, 37.72], [-0.03, 0.63, 36.79], [2.47, 6.74, 36.78], [0.18, 1.6, 36.1], [2.27, 5.77, 36.09], [0.39, 2.56, 35.4], [2.09, 4.82, 35.37], [1.15, 3.73, 34.47], [-0.07, 4.61, 33.71], [-6.19, 7.19, 33.37], [-1.09, 4.78, 33.1], [-5.28, 6.84, 32.68], [-2.13, 4.99, 32.53], [-4.36, 6.54, 31.95], [-3.26, 5.39, 31.33], [1.69, 6.19, 31.65], [1.28, 5.11, 31.12], [0.82, 4.14, 30.64], [-1.18, 5.48, 48.55], [-1.64, 6.47, 48.13], [-2.23, 7.55, 47.67], [-1.47, 8.66, 46.79], [-2.18, 9.95, 46.08], [0.16, 8.63, 46.5], [-3.13, 10.61, 45.71], [1.16, 8.68, 45.83], [-4.0, 11.3, 45.28], [2.17, 8.74, 45.18], [3.31, 7.89, 44.26], [-2.13, 6.93, 43.39], [-3.84, 4.64, 43.38], [-1.92, 7.9, 42.7], [-4.04, 3.67, 42.69], [-1.71, 8.86, 41.99], [-4.21, 2.71, 41.97], [-0.86, 9.99, 41.02], [-2.0, 10.84, 40.08], [0.27, 9.15, 40.08], [-2.97, 11.04, 39.38], [1.23, 8.94, 39.37], [-3.94, 11.22, 38.67], [2.19, 8.75, 38.66], [3.33, 7.88, 37.72], [-2.13, 6.93, 36.79], [-3.84, 4.64, 36.78], [-1.92, 7.9, 36.1], [-4.04, 3.67, 36.09], [-1.71, 8.86, 35.4], [-4.21, 2.71, 35.37], [-0.73, 9.89, 34.54], [-1.76, 10.53, 33.31], [0.57, 9.02, 33.85], [-2.83, 10.5, 32.8], [1.63, 8.57, 33.6], [-3.9, 10.43, 32.17], [2.77, 8.12, 33.36], [2.97, 6.76, 32.44], [-4.17, 4.01, 30.86], [-4.03, 2.76, 30.94], [0.24, 9.98, 30.94]], "relaxed_positions_A": [[-2.1, 6.31, 7.45], [-4.2, 4.21, 7.5], [-4.2, 4.2, 10.27], [-2.1, 6.3, 10.23], [-2.1, 6.3, 13.38], [-4.2, 4.2, 13.38], [-4.2, 4.2, 16.35], [-2.1, 6.3, 16.35], [-2.1, 6.3, 19.33], [-4.2, 4.2, 19.33], [-4.2, 4.2, 22.3], [-2.1, 6.3, 22.3], [-2.06, 6.32, 25.13], [-4.21, 4.25, 25.24], [-4.34, 4.28, 28.18], [-2.33, 6.17, 29.59], [-2.1, 10.51, 7.45], [-4.2, 8.41, 7.5], [-4.2, 8.4, 10.27], [-2.1, 10.51, 10.23], [-2.1, 10.51, 13.38], [-4.2, 8.41, 13.38], [-4.2, 8.41, 16.35], [-2.1, 10.51, 16.35], [-2.1, 10.51, 19.33], [-4.2, 8.41, 19.33], [-4.2, 8.41, 22.3], [-2.1, 10.51, 22.3], [-2.07, 10.48, 25.36], [-4.19, 8.41, 25.41], [-4.36, 8.51, 28.22], [-2.06, 10.57, 28.23], [-6.3, 6.31, 7.45], [-8.4, 4.21, 7.5], [-4.2, 12.61, 10.27], [-6.3, 6.3, 10.23], [-6.3, 6.3, 13.38], [0.0, 0.0, 13.38], [0.0, 0.0, 16.35], [-6.3, 6.3, 16.35], [-6.3, 6.3, 19.33], [0.0, 0.0, 19.33], [0.0, 0.0, 22.3], [-6.3, 6.3, 22.3], [-6.34, 6.35, 25.31], [-8.42, 4.22, 25.41], [-0.08, 0.08, 28.16], [-6.4, 6.39, 28.14], [2.11, 6.31, 7.45], [0.01, 4.21, 7.5], [0.0, 4.2, 10.27], [2.11, 6.3, 10.23], [2.1, 6.3, 13.38], [0.0, 4.2, 13.38], [0.0, 4.2, 16.35], [2.1, 6.3, 16.35], [2.1, 6.3, 19.33], [0.0, 4.2, 19.33], [0.0, 4.2, 22.3], [2.1, 6.3, 22.3], [2.02, 6.34, 25.35], [-0.04, 4.23, 25.23], [-0.01, 4.21, 28.33], [2.14, 6.28, 28.19], [-2.1, 2.1, 7.45], [0.01, 8.41, 7.5], [0.0, 8.4, 10.27], [-2.1, 2.1, 10.23], [-2.1, 2.1, 13.38], [0.0, 8.41, 13.38], [0.0, 8.41, 16.35], [-2.1, 2.1, 16.35], [-2.1, 2.1, 19.33], [0.0, 8.41, 19.33], [0.0, 8.41, 22.3], [-2.1, 2.1, 22.3], [-2.17, 2.11, 25.31], [-0.03, 8.39, 25.29], [0.02, 8.79, 28.84], [-2.14, 2.12, 28.14], [-3.24, 11.76, 48.52], [-7.91, 4.35, 48.1], [-0.08, 1.23, 47.64], [0.67, 2.34, 46.77], [-0.04, 3.63, 46.05], [-6.11, 6.52, 46.48], [-0.99, 4.29, 45.68], [-5.11, 6.56, 45.8], [-1.85, 4.98, 45.25], [-4.1, 6.63, 45.16], [-2.95, 5.77, 44.24], [0.01, 0.61, 43.36], [2.51, 6.72, 43.35], [0.22, 1.58, 42.67], [2.31, 5.76, 42.66], [0.43, 2.54, 41.97], [2.13, 4.8, 41.94], [1.28, 3.67, 41.0], [0.14, 4.51, 40.05], [-5.99, 7.03, 40.05], [-0.82, 4.72, 39.35], [-5.03, 6.83, 39.34], [-1.8, 4.9, 38.64], [-4.07, 6.63, 38.64], [-2.94, 5.76, 37.7], [0.01, 0.61, 36.77], [2.51, 6.72, 36.76], [0.22, 1.58, 36.08], [2.31, 5.76, 36.07], [0.43, 2.54, 35.37], [2.13, 4.8, 35.35], [1.17, 3.74, 34.42], [-0.08, 4.64, 33.77], [-6.22, 7.22, 33.31], [-1.1, 4.8, 33.13], [-5.3, 6.8, 32.64], [-2.14, 5.02, 32.56], [-4.39, 6.42, 31.95], [-3.23, 5.34, 31.29], [1.8, 5.98, 31.67], [1.25, 4.99, 31.12], [0.66, 4.08, 30.66], [-1.14, 5.46, 48.52], [-1.6, 6.45, 48.1], [-2.19, 7.53, 47.64], [-1.43, 8.65, 46.77], [-2.14, 9.93, 46.05], [0.2, 8.62, 46.48], [-3.09, 10.6, 45.68], [1.2, 8.66, 45.8], [-3.96, 11.29, 45.25], [2.21, 8.73, 45.16], [3.35, 7.88, 44.24], [-2.09, 6.91, 43.36], [-3.8, 4.62, 43.35], [-1.88, 7.89, 42.67], [-4.0, 3.66, 42.66], [-1.67, 8.85, 41.97], [-4.17, 2.7, 41.94], [-0.82, 9.97, 41.0], [-1.96, 10.82, 40.05], [0.31, 9.13, 40.05], [-2.93, 11.02, 39.35], [1.27, 8.93, 39.34], [-3.9, 11.21, 38.64], [2.23, 8.73, 38.64], [3.37, 7.86, 37.7], [-2.09, 6.91, 36.77], [-3.8, 4.62, 36.76], [-1.88, 7.89, 36.08], [-4.0, 3.66, 36.07], [-1.67, 8.85, 35.37], [-4.17, 2.7, 35.35], [-0.67, 9.86, 34.48], [-1.65, 10.51, 33.26], [0.63, 8.97, 33.87], [-2.71, 10.52, 32.71], [1.66, 8.55, 33.5], [-3.77, 10.51, 32.1], [2.77, 8.11, 33.17], [3.05, 6.74, 32.28], [-4.08, 3.92, 30.88], [-3.95, 2.67, 30.94], [0.3, 9.88, 30.94]], "largest_force_eV_per_A": 0.039}, "notes_on_the_results": {"warnings": ["Spin–orbit coupling may close or invert PbS's gap, so its edges may be out by a few tenths of an eV.", "In the slab of SiC₂N₄, the elements' potentials have shifted from the bulk's by amounts that differ by 0.26 eV, and their mean places its edges.", "SiC₂N₄'s bare levels, and so the dipole, are those of its partly filled plane, and may be far from a real surface's. So may the line-up, where the crystals hardly bond.", "The joined cell has rearranged, moving an atom of S in PbS by 1.4 Å and an atom of N in SiC₂N₄ by 2.5 Å, and another search could end elsewhere.", "Alone, the slab of SiC₂N₄ has rearranged, moving an atom of N by 3.7 Å. Its bare levels are that slab's, and the work is measured against it.", "The joined cell is the search's own, and wasn't started again from the lower bare film, so it may not be the lowest. A lower one would have a higher work, and could have another line-up and dipole.", "The comparison with measurements had each search's own bare slabs and joined cell, so it doesn't test a work that is found this way.", "The comparison with measurements had no search of the whole zone, and took every spin–orbit shift from r²SCAN, so it doesn't test how the edges of PbS are found here."], "why_null": "Values of valence_offset_eV, conduction_offset_eV, work_of_separation_J_per_m2, interface_dipole_eV, alignment, shortest_distance_across_A and bonding that aren't known to be sound are left out."}, "run_times": ["structure search with the learned potential PET-MAD and D3 (164 atoms): 777 s on 16 vCPUs (AMD EPYC).", "r²SCAN+rVV10 potentials and edges of a bulk crystal in our DFT code, 2 runs (2 to 14 atoms): 5 s each on 16 vCPUs (AMD EPYC).", "HSE06 band edges of a bulk crystal in our DFT code, 2 runs (2 to 14 atoms): 7 to 8 s each on 16 vCPUs (AMD EPYC).", "r²SCAN+rVV10 relaxation of a slab in our DFT code, 3 runs (80 to 164 atoms): 26 to 890 s each on 16 vCPUs (AMD EPYC, Intel Xeon).", "r²SCAN+rVV10 single point of a slab in our DFT code, 3 runs (80 to 164 atoms): 14 to 94 s each on 16 vCPUs (AMD EPYC).", "r²SCAN+rVV10 relaxation of the film that starts from the table's slab in our DFT code (84 atoms): 126 s on 16 vCPUs (Intel Xeon).", "r²SCAN+rVV10 single point of the film that starts from the table's slab in our DFT code (84 atoms): 27 s on 16 vCPUs (Intel Xeon).", "HSE06 band edges of PbS, at listed points and over the zone, in our DFT code (2 atoms): 9 s on 16 vCPUs (AMD EPYC).", "HSE06 band edges of PbS over the zone, without and with spin–orbit coupling, each started from r²SCAN, in our DFT code (2 atoms): 54 s on 16 vCPUs (Intel Xeon).", "HSE06 band edges of SiC₂N₄, at listed points and over the zone, in our DFT code (14 atoms): 13 s on 16 vCPUs (AMD EPYC)."]}